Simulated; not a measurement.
{"material": "Fm-3m SrF₂(111) on Pnma SrCaSi(001)", "family": "junctions of semiconductors and insulators", "design": {"substrate": "SrCaSi", "film": "SrF2", "fit": 1}, "method": "One abrupt interface between two stoichiometric slabs in vacuum, at 0 K, with the film strained to the substrate. Indices are on the axes of each space group's standard setting. Each crystal was relaxed beforehand in r²SCAN+rVV10 in VASP. The learned potential PET-MAD ranked its faces and endings, and with D3 chose the arrangement, and but for magnetic metals and some other magnets set the film's thinning and inner displacements and each slab's far face, which DFT holds as they are. r²SCAN+rVV10 in our DFT code (PAW, 480 eV, dipole correction) relaxed up to 6 Å on each side of the interface, and the same atoms of each slab alone, for up to three pairs of endings. The values are those of the pair with the highest work of separation less the cost of its two cuts, which is the potential's less what the bare slabs gain in DFT. Band edges are those of the unstrained bulk crystals in HSE06, plus any spin–orbit shift from r²SCAN in VASP, lined up by the atoms' potentials in each slab's middle, and followed to the interface along any field there.", "check_against_measurements": {"summary": "The valence offsets were compared with published measurements on 103 pairs, whatever face was measured, and the conduction offsets on 40, many of them derived from measured gaps. They were 0.91 and 0.93 eV off (root mean square). Half of the valence offsets were within 0.38 eV, but 19 missed by over 1 eV, and the worst by 3.9 eV. Sorted afterwards, those with a face that is said to be made neutral by a partly filled plane, or with a warning of a field, did no better than predicting no change, and those with a gap of over 6 eV were about 1.2 eV off. The work and the dipole are unchecked. About a fifth of the library was added after this comparison: most of its magnets, ordered alloys and semimetals, every crystal of over 24 atoms, and those with Pr, Nd or a noble gas.", "properties": {"valence offset": {"bar": "missed, with a mean error in a change of 0.92 eV, against a bar of 0.35 and 1.76 for predicting no change", "least_change_taken_as_resolved": "0.95 eV"}, "conduction offset": {"bar": "missed, with a mean error in a change of 0.70 eV, against a bar of 0.35 and 1.42 for predicting no change", "least_change_taken_as_resolved": "0.95 eV"}}}, "known_limit": "Our DFT code often warns that a k-mesh, which is shifted off Γ, lacks the crystal's symmetry. For 107 bulk crystals with that warning, the HSE06 gaps were within 0.1 eV of VASP's. Its effect on the slabs is untested.", "warnings": ["Nothing tests how far the two crystals would react in time, or whether this interface could be grown. Other faces, endings or oxygen contents can give very different values."], "caution": "Some of these results are doubtful; see the notes after them.", "substrate": {"formula": "SrCaSi", "space_group": "Pnma", "lattice_lengths_A": [8.066, 4.911, 9.105], "face": "(001)", "cells_in_the_ending": 1, "outer_planes_before_relaxing": "Sr, CaSi at 0.8 Å, CaSi at 2.5 Å", "on_the_relaxed_bare_face": "each element's outermost atom lies at a depth of 0.0 Å for Sr, 0.8 Å for Si and 0.8 Å for Ca", "hse06_gap_eV": 0.84, "r2scan_rvv10_gap_without_spin_orbit_coupling_eV": 0.67, "spin_orbit_coupling_included": true, "bare_ionisation_energy_eV": 2.72, "bare_electron_affinity_eV": 1.88}, "film": {"formula": "SrF2", "space_group": "Fm-3m", "lattice_lengths_A": [5.774, 5.774, 5.774], "face": "(111)", "cells_in_the_ending": 1, "outer_planes_before_relaxing": "F, Sr at 0.8 Å, F at 1.7 Å", "on_the_relaxed_bare_face": "each element's outermost atom lies at a depth of 0.0 Å for F and 0.8 Å for Sr", "note": "The lattice lengths are the unstrained crystal's, and the bare levels the strained film's.", "hse06_gap_eV": 9.07, "r2scan_rvv10_gap_without_spin_orbit_coupling_eV": 7.5, "spin_orbit_coupling_included": true, "bare_ionisation_energy_eV": 9.38, "bare_electron_affinity_eV": 0.31}, "fit": "8 cells of SrF₂(111) on 3 of SrCaSi(001), with [10-1] along [100], in 118.8 Å² and 234 atoms; the film is strained by +4.2% and −1.2% in the plane and −1.1% along its normal", "values": {"valence_offset_eV": -7.1, "conduction_offset_eV": 1.13, "work_of_separation_J_per_m2": 0.57, "shortest_distance_across_A": 2.18, "interface_dipole_eV": -0.44, "alignment": "straddling (type I), with the lower conduction edge in SrCaSi and the higher valence edge in SrCaSi"}, "standard_errors": {}, "definitions": {"valence_offset_eV": "The film's valence edge less the substrate's.", "conduction_offset_eV": "The film's conduction edge less the substrate's.", "work_of_separation_J_per_m2": "The energy to part the interface into two relaxed slabs, with the film still strained.", "shortest_distance_across_A": "The shortest distance between an atom of the substrate and one of the film.", "interface_dipole_eV": "How far joining raises the film's levels against the substrate's, from where a common vacuum level puts them."}, "search": ["the learned potential PET-MAD, with D3's dispersion, relaxed 32 placings, and has a work of separation of 0.78 J/m² for this one", "SrCaSi ends, before relaxing and in one cell of its face, in Sr, CaSi at 0.8 Å, CaSi at 2.5 Å", "SrF₂ ends, before relaxing and in one cell of its face, in F, Sr at 0.8 Å, F at 1.7 Å"], "other_endings": [], "bonding": "shortest distance across 2.18 Å (F–Ca, the film's atom first); contacts within 1.17 times their covalent radii and 0.7 Å of both atoms' shortest: F–Ca 2.5 per nm² at 2.18–2.33 Å, F–Sr 4.2 per nm² at 2.45–2.73 Å, Sr–Si 1.7 per nm² at 3.42–3.56 Å", "structure": {"cell_A": [[0.0, 8.066, 0.0], [-14.733, 0.0, 0.0], [0.0, 0.0, 56.0]], "symbols": "Sr Si Ca Ca Si Sr Sr Si Ca Ca Si Sr Sr Si Ca Ca Si Sr Sr Si Ca Ca Si Sr Sr Si Ca Ca Si Sr Sr Si Ca Ca Si Sr Sr Si Ca Ca Si Sr Sr Si Ca Ca Si Sr Sr Si Ca Ca Si Sr Sr Si Ca Ca Si Sr Sr Si Ca Ca Si Sr Sr Si Ca Ca Si Sr Sr Si Ca Ca Si Sr Sr Si Ca Ca Si Sr Sr Si Ca Ca Si Sr F Sr F F Sr F F Sr F F Sr F F Sr F F Sr F F Sr F F Sr F F Sr F F Sr F F Sr F F Sr F F Sr F F Sr F F Sr F F Sr F F Sr F F Sr F F Sr F F Sr F F Sr F F Sr F F Sr F F Sr F F Sr F F Sr F F Sr F F Sr F F Sr F F Sr F F Sr F F Sr F F Sr F F Sr F F Sr F F Sr F F Sr F F Sr F F Sr F F Sr F F Sr F F Sr F F Sr F F Sr F F Sr F F Sr F F Sr F F Sr F", "substrate_atoms": 90, "positions_from_the_learned_potential_A": [[-6.14, 3.73, 7.27], [-8.6, 1.97, 8.08], [-8.6, 7.08, 8.1], [-6.14, 1.13, 9.55], [-6.14, 6.14, 9.7], [-8.59, 3.94, 10.48], [-8.59, 7.95, 11.76], [-6.14, 2.15, 12.44], [-6.14, 5.22, 12.73], [-8.59, 2.84, 14.08], [-8.59, 5.91, 14.37], [-6.14, 0.17, 15.04], [-6.14, 4.21, 16.32], [-8.59, 1.88, 16.99], [-8.59, 6.87, 17.28], [-6.14, 1.19, 18.63], [-6.14, 6.19, 18.92], [-8.59, 3.86, 19.59], [-8.59, 7.89, 20.87], [-6.14, 2.15, 21.54], [-6.14, 5.22, 21.83], [-8.59, 2.84, 23.18], [-8.59, 5.91, 23.47], [-6.18, 0.17, 24.18], [-6.14, 4.17, 25.51], [-8.57, 1.83, 26.03], [-8.52, 6.84, 26.58], [-6.22, 1.14, 27.93], [-6.11, 6.09, 28.35], [-8.83, 3.79, 28.62], [-1.23, 3.73, 7.27], [-3.68, 1.97, 8.08], [-3.69, 7.08, 8.1], [-1.23, 1.13, 9.55], [-1.23, 6.14, 9.7], [-3.68, 3.94, 10.48], [-3.68, 7.95, 11.76], [-1.23, 2.15, 12.44], [-1.23, 5.22, 12.73], [-3.68, 2.84, 14.08], [-3.68, 5.91, 14.37], [-1.23, 0.17, 15.04], [-1.23, 4.21, 16.32], [-3.68, 1.88, 16.99], [-3.68, 6.87, 17.28], [-1.23, 1.19, 18.63], [-1.23, 6.19, 18.92], [-3.68, 3.86, 19.59], [-3.68, 7.89, 20.87], [-1.23, 2.15, 21.54], [-1.23, 5.22, 21.83], [-3.68, 2.84, 23.18], [-3.68, 5.91, 23.47], [-1.24, 0.12, 24.2], [-1.23, 4.19, 25.37], [-3.74, 1.91, 26.16], [-3.76, 6.96, 26.51], [-1.33, 1.03, 27.85], [-1.22, 6.11, 27.8], [-3.48, 4.18, 28.5], [-11.05, 3.73, 7.27], [-13.51, 1.97, 8.08], [-13.51, 7.08, 8.1], [-11.05, 1.13, 9.55], [-11.05, 6.14, 9.7], [-13.51, 3.94, 10.48], [-13.5, 7.95, 11.76], [-11.05, 2.15, 12.44], [-11.05, 5.22, 12.73], [-13.51, 2.84, 14.08], [-13.51, 5.91, 14.37], [-11.05, 0.17, 15.04], [-11.05, 4.21, 16.32], [-13.51, 1.88, 16.99], [-13.51, 6.87, 17.28], [-11.05, 1.19, 18.63], [-11.05, 6.19, 18.92], [-13.51, 3.86, 19.59], [-13.51, 7.89, 20.87], [-11.05, 2.15, 21.54], [-11.05, 5.22, 21.83], [-13.51, 2.84, 23.18], [-13.51, 5.91, 23.47], [-10.99, 0.11, 24.17], [-11.03, 4.19, 25.36], [-13.53, 1.9, 26.1], [-13.51, 6.95, 26.39], [-11.03, 0.96, 27.72], [-11.05, 6.07, 27.83], [-13.43, 4.08, 28.4], [-11.03, 2.62, 48.73], [-9.81, 4.64, 47.94], [-8.57, 2.62, 47.13], [-9.85, 4.64, 45.48], [-8.61, 2.63, 44.66], [-11.04, 2.63, 43.85], [-8.62, 2.63, 42.18], [-11.06, 2.63, 41.37], [-9.82, 4.64, 40.56], [-11.08, 2.63, 38.88], [-9.83, 4.64, 38.07], [-8.59, 2.63, 37.26], [-9.85, 4.64, 35.58], [-8.6, 2.61, 34.85], [-11.05, 2.63, 34.04], [-8.6, 2.5, 32.26], [-11.08, 2.75, 31.67], [-9.69, 4.57, 30.82], [-7.35, 0.61, 48.73], [-6.13, 2.62, 47.94], [-4.88, 0.61, 47.13], [-6.16, 2.63, 45.48], [-4.92, 0.61, 44.66], [-7.36, 0.61, 43.85], [-4.94, 0.61, 42.18], [-7.38, 0.61, 41.37], [-6.13, 2.63, 40.56], [-7.39, 0.61, 38.88], [-6.15, 2.63, 38.07], [-4.91, 0.61, 37.26], [-6.17, 2.63, 35.58], [-4.94, 0.56, 34.85], [-7.31, 0.64, 33.98], [-4.8, 0.73, 31.84], [-7.26, 0.54, 31.56], [-7.0, 2.27, 29.77], [-11.03, 6.66, 48.73], [-9.81, 0.61, 47.94], [-8.57, 6.66, 47.13], [-9.85, 0.61, 45.48], [-8.61, 6.66, 44.66], [-11.04, 6.66, 43.85], [-8.62, 6.66, 42.18], [-11.06, 6.66, 41.37], [-9.82, 0.61, 40.56], [-11.08, 6.66, 38.88], [-9.83, 0.61, 38.07], [-8.59, 6.66, 37.26], [-9.85, 0.61, 35.58], [-8.62, 6.68, 34.79], [-11.06, 6.65, 33.89], [-8.85, 6.89, 32.09], [-11.17, 6.55, 31.35], [-10.39, 2.06, 29.5], [-7.35, 4.64, 48.73], [-6.13, 6.66, 47.94], [-4.88, 4.64, 47.13], [-6.16, 6.66, 45.48], [-4.92, 4.64, 44.66], [-7.36, 4.64, 43.85], [-4.94, 4.64, 42.18], [-7.38, 4.64, 41.37], [-6.13, 6.66, 40.56], [-7.39, 4.64, 38.88], [-6.15, 6.66, 38.07], [-4.91, 4.64, 37.26], [-6.17, 6.66, 35.58], [-4.94, 4.64, 34.82], [-7.42, 4.63, 33.99], [-4.98, 4.21, 32.1], [-7.36, 4.74, 31.62], [-6.14, 6.62, 32.35], [-3.67, 2.62, 48.73], [-2.45, 4.64, 47.94], [-1.2, 2.62, 47.13], [-2.48, 4.64, 45.48], [-1.24, 2.63, 44.66], [-3.68, 2.63, 43.85], [-1.26, 2.63, 42.18], [-3.69, 2.63, 41.37], [-2.45, 4.64, 40.56], [-3.71, 2.63, 38.88], [-2.47, 4.64, 38.07], [-1.22, 2.63, 37.26], [-2.48, 4.64, 35.58], [-1.17, 2.63, 34.89], [-3.63, 2.57, 34.05], [-1.07, 2.66, 32.42], [-3.32, 2.52, 31.73], [-2.58, 4.54, 30.74], [-14.72, 0.61, 48.73], [-13.5, 2.62, 47.94], [-12.25, 0.61, 47.13], [-13.53, 2.63, 45.48], [-12.29, 0.61, 44.66], [-14.73, 0.61, 43.85], [-12.3, 0.61, 42.18], [-0.01, 0.61, 41.37], [-13.5, 2.63, 40.56], [-0.03, 0.61, 38.88], [-13.52, 2.63, 38.07], [-12.27, 0.61, 37.26], [-13.53, 2.63, 35.58], [-12.27, 0.58, 34.82], [-14.66, 0.58, 33.9], [-12.18, 0.66, 32.15], [-14.62, 0.68, 31.46], [-13.57, 2.88, 30.5], [-3.67, 6.66, 48.73], [-2.45, 0.61, 47.94], [-1.2, 6.66, 47.13], [-2.48, 0.61, 45.48], [-1.24, 6.66, 44.66], [-3.68, 6.66, 43.85], [-1.26, 6.66, 42.18], [-3.69, 6.66, 41.37], [-2.45, 0.61, 40.56], [-3.71, 6.66, 38.88], [-2.47, 0.61, 38.07], [-1.22, 6.66, 37.26], [-2.48, 0.61, 35.58], [-1.26, 6.7, 34.82], [-3.7, 6.63, 33.9], [-1.49, 6.91, 32.15], [-3.92, 6.51, 31.46], [-1.8, 1.56, 29.99], [-14.72, 4.64, 48.73], [-13.5, 6.66, 47.94], [-12.25, 4.64, 47.13], [-13.53, 6.66, 45.48], [-12.29, 4.64, 44.66], [-14.73, 4.64, 43.85], [-12.3, 4.64, 42.18], [-0.01, 4.64, 41.37], [-13.5, 6.66, 40.56], [-0.03, 4.64, 38.88], [-13.52, 6.66, 38.07], [-12.27, 4.64, 37.26], [-13.53, 6.66, 35.58], [-12.28, 4.67, 34.85], [-0.05, 4.74, 33.97], [-12.38, 4.64, 32.31], [-0.16, 4.84, 31.6], [-13.56, 6.66, 30.89]], "relaxed_positions_A": [[-6.14, 3.73, 7.27], [-8.6, 1.97, 8.08], [-8.6, 7.08, 8.1], [-6.14, 1.13, 9.55], [-6.14, 6.14, 9.7], [-8.59, 3.94, 10.48], [-8.59, 7.95, 11.76], [-6.14, 2.15, 12.44], [-6.14, 5.22, 12.73], [-8.59, 2.84, 14.08], [-8.59, 5.91, 14.37], [-6.14, 0.17, 15.04], [-6.14, 4.21, 16.32], [-8.59, 1.88, 16.99], [-8.59, 6.87, 17.28], [-6.14, 1.19, 18.63], [-6.14, 6.19, 18.92], [-8.59, 3.86, 19.59], [-8.59, 7.89, 20.87], [-6.14, 2.15, 21.54], [-6.14, 5.22, 21.83], [-8.59, 2.84, 23.18], [-8.59, 5.91, 23.47], [-6.17, 0.19, 24.12], [-6.15, 4.17, 25.46], [-8.54, 1.84, 26.03], [-8.49, 6.89, 26.59], [-6.22, 1.23, 27.91], [-6.1, 6.15, 28.47], [-8.86, 3.83, 28.57], [-1.23, 3.73, 7.27], [-3.68, 1.97, 8.08], [-3.69, 7.08, 8.1], [-1.23, 1.13, 9.55], [-1.23, 6.14, 9.7], [-3.68, 3.94, 10.48], [-3.68, 7.95, 11.76], [-1.23, 2.15, 12.44], [-1.23, 5.22, 12.73], [-3.68, 2.84, 14.08], [-3.68, 5.91, 14.37], [-1.23, 0.17, 15.04], [-1.23, 4.21, 16.32], [-3.68, 1.88, 16.99], [-3.68, 6.87, 17.28], [-1.23, 1.19, 18.63], [-1.23, 6.19, 18.92], [-3.68, 3.86, 19.59], [-3.68, 7.89, 20.87], [-1.23, 2.15, 21.54], [-1.23, 5.22, 21.83], [-3.68, 2.84, 23.18], [-3.68, 5.91, 23.47], [-1.24, 0.14, 24.16], [-1.23, 4.22, 25.34], [-3.76, 1.92, 26.15], [-3.77, 6.99, 26.53], [-1.34, 1.04, 27.8], [-1.19, 6.1, 27.87], [-3.47, 4.17, 28.47], [-11.05, 3.73, 7.27], [-13.51, 1.97, 8.08], [-13.51, 7.08, 8.1], [-11.05, 1.13, 9.55], [-11.05, 6.14, 9.7], [-13.51, 3.94, 10.48], [-13.5, 7.95, 11.76], [-11.05, 2.15, 12.44], [-11.05, 5.22, 12.73], [-13.51, 2.84, 14.08], [-13.51, 5.91, 14.37], [-11.05, 0.17, 15.04], [-11.05, 4.21, 16.32], [-13.51, 1.88, 16.99], [-13.51, 6.87, 17.28], [-11.05, 1.19, 18.63], [-11.05, 6.19, 18.92], [-13.51, 3.86, 19.59], [-13.51, 7.89, 20.87], [-11.05, 2.15, 21.54], [-11.05, 5.22, 21.83], [-13.51, 2.84, 23.18], [-13.51, 5.91, 23.47], [-10.99, 0.12, 24.13], [-11.01, 4.23, 25.31], [-13.54, 1.87, 26.08], [-13.51, 6.96, 26.39], [-11.02, 0.98, 27.66], [-11.04, 6.08, 27.84], [-13.41, 4.02, 28.32], [-11.03, 2.6, 48.63], [-9.81, 4.62, 47.84], [-8.57, 2.6, 47.03], [-9.85, 4.62, 45.38], [-8.61, 2.61, 44.56], [-11.04, 2.61, 43.75], [-8.62, 2.6, 42.08], [-11.06, 2.61, 41.27], [-9.82, 4.62, 40.46], [-11.08, 2.6, 38.78], [-9.83, 4.62, 37.97], [-8.59, 2.61, 37.16], [-9.85, 4.62, 35.48], [-8.62, 2.58, 34.7], [-11.05, 2.62, 33.97], [-8.63, 2.4, 32.2], [-11.09, 2.73, 31.56], [-9.64, 4.54, 30.84], [-7.35, 0.58, 48.63], [-6.13, 2.6, 47.84], [-4.88, 0.59, 47.03], [-6.16, 2.6, 45.38], [-4.92, 0.59, 44.56], [-7.36, 0.59, 43.75], [-4.94, 0.59, 42.08], [-7.38, 0.59, 41.27], [-6.13, 2.61, 40.46], [-7.39, 0.59, 38.78], [-6.15, 2.61, 37.97], [-4.9, 0.59, 37.16], [-6.16, 2.6, 35.48], [-4.95, 0.53, 34.66], [-7.33, 0.62, 33.9], [-4.84, 0.7, 32.04], [-7.27, 0.45, 31.44], [-6.96, 2.33, 29.82], [-11.03, 6.63, 48.63], [-9.81, 0.58, 47.84], [-8.57, 6.64, 47.03], [-9.85, 0.59, 45.38], [-8.61, 6.64, 44.56], [-11.04, 6.64, 43.75], [-8.62, 6.64, 42.08], [-11.06, 6.64, 41.27], [-9.82, 0.59, 40.46], [-11.08, 6.64, 38.78], [-9.83, 0.59, 37.97], [-8.59, 6.64, 37.16], [-9.85, 0.59, 35.48], [-8.61, 6.65, 34.62], [-11.07, 6.63, 33.84], [-8.87, 6.87, 32.11], [-11.16, 6.52, 31.22], [-10.41, 2.11, 29.42], [-7.35, 4.62, 48.63], [-6.13, 6.63, 47.84], [-4.88, 4.62, 47.03], [-6.16, 6.64, 45.38], [-4.92, 4.62, 44.56], [-7.36, 4.62, 43.75], [-4.94, 4.62, 42.08], [-7.38, 4.62, 41.27], [-6.13, 6.64, 40.46], [-7.39, 4.62, 38.78], [-6.15, 6.64, 37.97], [-4.9, 4.62, 37.16], [-6.16, 6.64, 35.48], [-4.97, 4.62, 34.65], [-7.44, 4.57, 33.89], [-4.98, 4.15, 32.14], [-7.29, 4.65, 31.48], [-6.16, 6.55, 32.39], [-3.66, 2.6, 48.63], [-2.45, 4.62, 47.84], [-1.2, 2.6, 47.03], [-2.48, 4.62, 45.38], [-1.24, 2.61, 44.56], [-3.68, 2.61, 43.75], [-1.25, 2.6, 42.08], [-3.69, 2.61, 41.27], [-2.45, 4.62, 40.46], [-3.71, 2.6, 38.78], [-2.46, 4.62, 37.97], [-1.22, 2.61, 37.16], [-2.48, 4.62, 35.48], [-1.18, 2.62, 34.75], [-3.61, 2.55, 33.97], [-1.11, 2.64, 32.34], [-3.37, 2.45, 31.61], [-2.64, 4.53, 30.78], [-14.71, 0.58, 48.63], [-13.5, 2.6, 47.84], [-12.25, 0.59, 47.03], [-13.53, 2.6, 45.38], [-12.29, 0.59, 44.56], [-14.73, 0.59, 43.75], [-12.3, 0.59, 42.08], [-0.01, 0.59, 41.27], [-13.5, 2.61, 40.46], [-0.03, 0.59, 38.78], [-13.51, 2.61, 37.97], [-12.27, 0.59, 37.16], [-13.53, 2.6, 35.48], [-12.27, 0.56, 34.66], [-14.66, 0.59, 33.82], [-12.16, 0.67, 32.11], [-14.61, 0.69, 31.32], [-13.55, 2.88, 30.48], [-3.66, 6.63, 48.63], [-2.45, 0.58, 47.84], [-1.2, 6.64, 47.03], [-2.48, 0.59, 45.38], [-1.24, 6.64, 44.56], [-3.68, 6.64, 43.75], [-1.25, 6.64, 42.08], [-3.69, 6.64, 41.27], [-2.45, 0.59, 40.46], [-3.71, 6.64, 38.78], [-2.46, 0.59, 37.97], [-1.22, 6.64, 37.16], [-2.48, 0.59, 35.48], [-1.27, 6.69, 34.66], [-3.68, 6.59, 33.84], [-1.53, 6.94, 32.11], [-3.95, 6.51, 31.36], [-1.78, 1.64, 29.91], [-14.71, 4.62, 48.63], [-13.5, 6.63, 47.84], [-12.25, 4.62, 47.03], [-13.53, 6.64, 45.38], [-12.29, 4.62, 44.56], [-14.73, 4.62, 43.75], [-12.3, 4.62, 42.08], [-0.01, 4.62, 41.27], [-13.5, 6.64, 40.46], [-0.03, 4.62, 38.78], [-13.51, 6.64, 37.97], [-12.27, 4.62, 37.16], [-13.53, 6.64, 35.48], [-12.3, 4.66, 34.7], [-0.06, 4.71, 33.85], [-12.34, 4.61, 32.26], [-0.23, 4.83, 31.42], [-13.56, 6.67, 31.09]], "largest_force_eV_per_A": 0.015}, "notes_on_the_results": {"warnings": ["The joined cell has rearranged, moving an atom of F in SrF₂ by 2.0 Å, and another search could end elsewhere.", "The crystals have begun to react or mix, and the values include that. These atoms have lost at least half of their shortest bonds to their own crystal, and are bonded to the other: 1 F of SrF₂ (from Sr to Ca)."]}, "run_times": ["structure search with the learned potential PET-MAD and D3 (234 atoms): 453 s on 16 vCPUs (AMD EPYC).", "r²SCAN+rVV10 potentials and edges of a bulk crystal in our DFT code, 2 runs (3 to 12 atoms): 6 to 8 s each on 16 vCPUs (AMD EPYC, Intel Xeon).", "HSE06 band edges of a bulk crystal in our DFT code, 2 runs (3 to 12 atoms): 9 s each on 16 vCPUs (AMD EPYC, Intel Xeon).", "r²SCAN+rVV10 relaxation of a slab in our DFT code, 3 runs (90 to 234 atoms): 113 to 2,861 s each on 16 vCPUs (Intel Xeon).", "r²SCAN+rVV10 single point of a slab in our DFT code (234 atoms): 302 s on 60 vCPUs (Intel Xeon).", "r²SCAN+rVV10 single point of a slab in our DFT code, 2 runs (90 to 144 atoms): 128 to 424 s each on 16 vCPUs (Intel Xeon)."]}